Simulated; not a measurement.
{"series": "Adsorption of NHx on bare α-quartz SiO₂(0001), closed by siloxane bridges", "what_changes": "the number of H", "about": "These values are gathered from the members' own records, and the series may have further members that aren't given here. A pair of members is compared in the methods that have both. The methods disagree on it if two put it in opposite orders, each by more than any stated margin, and it's otherwise too close to tell if one is within that margin. Signs are counted likewise. A percentage is null where the mean size is within the margin. Agreement between methods doesn't show that they're right.", "quantities": [{"quantity": "adsorption energy, in eV", "methods_and_checks": ["Plane-wave PAW DFT, with one adsorbate in a periodic slab's cell. A learned potential proposed the poses, r²SCAN+rVV10 relaxed the best, and the other functionals took its lowest structure, which they relaxed again on metals and left as it was elsewhere, so another form may be lower in them. Each value is for the lowest structure found in which the adsorbate stays whole, counted from the clean slab and the free adsorbate, and is negative for binding. A member that reacted in every start, or in effect in its lowest structure, is missing. Reactions weren't searched for and no barrier was calculated, so a member with no remark on a lower product may be only metastable too. Members can also differ in their cell, as each one's coverage shows, and unlike surfaces in their slab's thickness and in how fully they're ended."], "members": [{"member": "N", "note": "0.7 per nm²; no bond to the surface; the search also met a lower product of a reaction, at -0.31 eV in r²SCAN+rVV10; its class is unchecked against measurements", "r²SCAN+rVV10": -0.07, "rev-vdW-DF2": -0.07, "RPBE-D3": -0.08, "HSE06-D3": -0.07, "ωB97M-V": -0.06}, {"member": "NH2", "note": "0.7 per nm²; no bond to the surface; its class is unchecked against measurements", "r²SCAN+rVV10": -0.17, "rev-vdW-DF2": -0.15, "RPBE-D3": -0.17, "HSE06-D3": -0.16, "ωB97M-V": -0.16}, {"member": "NH3", "note": "0.7 per nm²; no bond to the surface; its class is unchecked against measurements", "r²SCAN+rVV10": -0.2, "rev-vdW-DF2": -0.17, "RPBE-D3": -0.16, "HSE06-D3": -0.19, "ωB97M-V": -0.21}], "agreement": {"margin": 0.05, "all methods": {"on_each_member's_sign": {"agree": 3, "disagree": 0}, "on_each_pair's_order": {"agree": 2, "disagree": 0, "too_close_to_tell": 1}}, "rev-vdW-DF2 against r²SCAN+rVV10": {"on_each_member's_sign": {"agree": 3, "disagree": 0}, "on_each_pair's_order": {"agree": 2, "disagree": 0, "too_close_to_tell": 1}, "mean_difference": 0.0167, "mean_absolute_difference_as_percent_of_the_mean_size": 11.4, "mean_absolute_difference_in_changes_between_members_as_percent_of_their_mean_size": 23.1}, "RPBE-D3 against r²SCAN+rVV10": {"on_each_member's_sign": {"agree": 3, "disagree": 0}, "on_each_pair's_order": {"agree": 2, "disagree": 0, "too_close_to_tell": 1}, "mean_difference": 0.01, "mean_absolute_difference_as_percent_of_the_mean_size": 11.4, "mean_absolute_difference_in_changes_between_members_as_percent_of_their_mean_size": 38.5}, "HSE06-D3 against r²SCAN+rVV10": {"on_each_member's_sign": {"agree": 3, "disagree": 0}, "on_each_pair's_order": {"agree": 2, "disagree": 0, "too_close_to_tell": 1}, "mean_difference": 0.00667, "mean_absolute_difference_as_percent_of_the_mean_size": 4.5, "mean_absolute_difference_in_changes_between_members_as_percent_of_their_mean_size": 7.7}, "ωB97M-V against r²SCAN+rVV10": {"on_each_member's_sign": {"agree": 3, "disagree": 0}, "on_each_pair's_order": {"agree": 2, "disagree": 0, "too_close_to_tell": 1}, "mean_difference": 0.00333, "mean_absolute_difference_as_percent_of_the_mean_size": 6.8, "mean_absolute_difference_in_changes_between_members_as_percent_of_their_mean_size": 15.4}}}]}